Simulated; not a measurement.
{"film": "amorphous In–Zn oxide (In:Zn = 1:1)", "defect": "one added Cl", "series": "Added Cl atoms in amorphous In–Zn oxide (In:Zn = 1:1), from site to site", "method": "Plane-wave PAW DFT in our DFT code, at the one k-point (¼, ¼, ¼) and at the film's own fixed lattice. r²SCAN found the structures, with the middle of a smooth cutoff at 330 eV in the searches and then at 540 eV. HSE06, DD-PBE0 and HISS are single points at those structures, at 510 eV. DD-PBE0 has 1/ε∞ = 0.248 of exact exchange, by the film's calculated ε∞, and HISS is a double range-separated hybrid. An even number of electrons was relaxed without spin, and then tested for a lower magnetic state in r²SCAN, but not in the hybrids. \"HSE06, relaxed\" is no single point, but has each structure converged again in HSE06. At each charge DFT relaxed starting structures about the site. Where a first round of those gave a form of the wanted sort, with an even number of electrons, a learned potential proposed more. The lowest form of that sort was taken, which needn't be the lowest in the cell. Where hops were searched, it then settled, step by step, into any lower minimum that it reaches with its charge kept, either over less than 0.2 eV or, if that minimum is no hop away, by a way no higher than its lowest hop. The film wasn't annealed about it. Only the ion Cl⁻ was searched, between the film's atoms or in the place of an O that it pushes out. The first starts lay within about 3.5 Å of the chosen O, and were followed wherever they relaxed to. A hop moves the defect by over 1.5 Å, or changes which anions are bonded to each other. It keeps its charge all the way, and in r²SCAN has a barrier back of at least 0.15 eV. Ways on which the charge leaves for a band weren't aimed at, and don't count. A move of under 2.5 Å counts only if the ion both loses a metal and gains one. Changing places with an O was hardly searched. A hop may only cross the void that it's in, and leaving that can take several times as much, so the lowest doesn't show how mobile it is. A hop's barrier is r²SCAN's highest saddle over the start, with no zero-point energy or correction for images. Where it has several, those within 0.1 eV of that one were tested too, and some lower ones, as where its prefactor is large. Its rate adds the waiting time over any of them that lengthens the wait by a quarter or more in some method. An untested one may still be the slowest. A rate is along that one way, and counts no time in any minimum but the start. A hop's end may fall further. A single hop may be undone, so these aren't the activation energies of diffusion. Climbing-image nudged elastic bands (NEBs) ran towards the likeliest neighbouring minima. A saddle was sought at each hump, and any that converged was relaxed down both sides, until saddles, or NEBs with no hump, joined the two ends, or a few rounds had run. The lowest hops found are given, with each sort of end in turn. Rates are from harmonic transition-state theory with quantum modes and no thermal expansion, times Skodje and Truhlar's tunnelling factor for a parabolic barrier. A prefactor is one saddle's rate divided by exp(−barrier/kT), so it includes the zero-point energy, which the barrier leaves out. Every method's rate has r²SCAN's prefactor, in which any other mode within 15 cm⁻¹ of zero counts as 15. The modes are the whole cell's, at the lower cutoff. Structures and charges are r²SCAN's. A way that was still unjoined after a few rounds of NEBs was dropped, unless those put it under every joined hop, in which case more were run. In, Ga and Zn count as bonded to O, F or N within 2.65, 2.35 and 2.5 Å, and to Cl within 0.35 more. Two anions are bonded within 2.1 Å, or 2.3 with Cl. A metal's count of O leaves out an added O₂. Its bond to O is broken or made if it passes that length by 0.15 Å on both sides.", "film's_making": "The film is modelled by 7 cubic, periodic and stoichiometric cells of 162 atoms, with no surface and no hydrogen of their own. A learned potential cooled each from a melt, at 10 K/ps from 1,900 to 700 K, at no pressure. 5 more of this film's cells were dropped for beginning to crystallise. r²SCAN relaxed the cells to zero pressure, though a cube keeps a shear stress of about 1 GPa, and aged them: it put a vacancy (neutral, and +2) or a proton at each O, or a hydride beside each metal atom, relaxed, undid that and relaxed again, and kept any form that was over 0.04 eV lower with no O–O or metal–metal bond. A wider search can still find lower ones. A sputtered or ALD film isn't made so, and its structure may differ.", "known_errors": "At 14 sites of seven such defects in two compositions, r²SCAN's search was repeated with about twice the starts and paths. Two, of F and Cl in an O's place, found lower starts and hadn't ended. Of the others' 14 lowest barriers, eight stayed within 0.05 eV, and six fell, by 3 to 23%, so a lower hop is often missed. Converged again in cells four times as large, in r²SCAN at the lower cutoff, 13 barriers moved by 0.06 eV (root mean square; 4% of their mean), and one of them by about 20%. Another, which moves 26 atoms, didn't converge there. At the same structures, 94 r²SCAN barriers, none of them O₂'s, differed in VASP by 0.05 eV (root mean square; 4% of their mean), and the oxide ion's by 9%. Against the RPA at the same structures, 131 barriers of F, Cl, N₂ and the oxide ion differed by 8% in r²SCAN, 4% in HSE06, 5% in DD-PBE0 and 14% in HISS (root mean squares, over their mean of 1.3 eV). These defects' prefactors weren't tested, and nor was the harmonic approximation.", "lab_check": "We know of no measured barrier or rate that is surely this defect's, so these values are unchecked.", "cell": {"atoms": "In36 Zn36 O90", "side_Å": 12.81, "film's_density_g/cm³": 6.32}, "site": "cell 7, site 131, an O that was chosen at random, apart from its cell's others", "charges": [{"charge": "−1", "start": {"it_is": "a chloride ion", "its_anions": [{"atom": "Cl", "its_metals_(and_how_many_O_each_has)": "Zn at 2.51 Å (4 O), In at 2.58 Å (4 O), Zn at 2.70 Å (4 O), In at 2.80 Å (5 O), In at 2.89 Å (5 O)", "Bader_charge_e": -0.69}]}, "search": "21 relaxations at neighbouring places, 35 NEBs and 14 saddles, some of which may be the same", "hops": [{"hop": "Cl moves to another place", "its_move_Å": 3.36, "its_metals": {"kept": "Zn", "lost": "In3Zn", "gained": "InZn"}, "saddles_on_the_way": 2, "film's_change": {"furthest_move": "Cl by 3.36 Å", "move_over_0.5_Å": "1 Cl, 7 O, 3 In and 1 Zn", "bonds_broken": "4 In–O", "bonds_made": "3 In–O and 3 Zn–O"}, "saddle": {"its_unstable_mode_moves_most": "O", "its_anions": [{"atom": "Cl", "its_metals_(and_how_many_O_each_has)": "Zn at 2.26 Å (3 O), Zn at 2.36 Å (4 O), In at 2.48 Å (5 O)", "Bader_charge_e": -0.62}], "moving_O's_metals": "Zn at 1.85 Å (5 O), In at 1.96 Å (5 O)", "atoms_within_3.5_Å_of_the_moving_O_xyz": "O 0.00 0.00 0.00; Zn 0.34 -0.42 1.77; In -0.17 1.85 -0.62; O 1.53 -2.03 0.46; Cl -2.35 -0.76 -0.94; O -1.46 0.25 2.58; Zn -2.68 -0.35 1.26; O 1.33 1.23 2.42; O 1.91 2.34 -0.52; O 2.20 -0.37 -2.16; O -0.19 1.43 -2.86; In 0.35 -0.62 -3.22; In 0.60 -3.14 -0.98; O -0.92 3.02 1.20", "imaginary_wavenumber_cm⁻¹": 50}, "end": {"it_is": "a chloride ion", "its_anions": [{"atom": "Cl", "its_metals_(and_how_many_O_each_has)": "Zn at 2.38 Å (4 O), Zn at 2.42 Å (4 O), In at 2.45 Å (5 O)", "Bader_charge_e": -0.65}]}, "end_over_the_start_eV": {"r²SCAN": 1.8, "HSE06": 1.7, "DD-PBE0": 1.72, "HISS": 1.61, "HSE06, relaxed": 1.69}, "barrier_eV": {"r²SCAN": 2.18, "HSE06": 2.08, "DD-PBE0": 2.09, "HISS": 1.96, "HSE06, relaxed": 2.06}, "barrier's_range_across_methods": {"eV": 0.22, "percent_of_their_mean": 11}, "zero-point_change_eV": 0.06, "rates": {"100 °C": {"prefactor_THz": 0.73, "log10_of_the_rate_per_second": {"HSE06": -16.2, "DD-PBE0": -16.3, "HISS": -14.6, "HSE06, relaxed": -16.0}, "range_in_decades": 1.7}, "250 °C": {"prefactor_THz": 1.0, "log10_of_the_rate_per_second": {"HSE06": -8.0, "DD-PBE0": -8.1, "HISS": -6.9, "HSE06, relaxed": -7.9}, "range_in_decades": 1.2}, "400 °C": {"prefactor_THz": 1.2, "log10_of_the_rate_per_second": {"HSE06": -3.5, "DD-PBE0": -3.5, "HISS": -2.6, "HSE06, relaxed": -3.4}, "range_in_decades": 1.0}}, "notes": ["At the saddle, in r²SCAN, the highest filled level lies over the conduction edge or within 0.3 eV of it, so in a larger cell the band may take its electrons.", "Much of the cell rearranges on the way, so its barrier and prefactor may depend strongly on the cell's size."]}, {"hop": "Cl moves to another place", "its_move_Å": 2.69, "its_metals": {"kept": "In2", "lost": "InZn2", "gained": "Zn"}, "saddles_on_the_way": 2, "film's_change": {"furthest_move": "O by 3.41 Å", "move_over_0.5_Å": "7 O, 1 Cl, 1 In and 1 Zn", "bonds_broken": "2 In–O and 3 Zn–O", "bonds_made": "3 In–O and 3 Zn–O"}, "saddle": {"its_unstable_mode_moves_most": "O", "its_anions": [{"atom": "Cl", "its_metals_(and_how_many_O_each_has)": "In at 2.55 Å (4 O), In at 2.57 Å (5 O)", "Bader_charge_e": -0.68}], "moving_O's_metals": "Zn at 1.88 Å (4 O), In at 1.98 Å (5 O), Zn at 2.04 Å (5 O)", "atoms_within_3.5_Å_of_the_moving_O_xyz": "O 0.00 0.00 0.00; Zn 1.31 -1.22 0.57; In -0.09 0.16 -1.97; Zn -1.35 0.29 1.50; O 0.40 -0.62 2.36; O -1.80 1.88 0.50; O 0.41 -1.99 -1.82; O 0.81 2.27 -1.62; O 1.54 2.27 1.18; O 3.05 -0.27 0.09; In -0.19 3.06 0.15; In 2.57 1.61 -0.57; O -3.11 -0.67 1.14", "imaginary_wavenumber_cm⁻¹": 56}, "end": {"it_is": "a chloride ion", "its_anions": [{"atom": "Cl", "its_metals_(and_how_many_O_each_has)": "In at 2.52 Å (5 O), In at 2.62 Å (4 O), Zn at 2.84 Å (4 O)", "Bader_charge_e": -0.68}]}, "end_over_the_start_eV": {"r²SCAN": 0.61, "HSE06": 0.61, "DD-PBE0": 0.61, "HISS": 0.51, "HSE06, relaxed": 0.63}, "barrier_eV": {"r²SCAN": 2.31, "HSE06": 2.05, "DD-PBE0": 2.06, "HISS": 1.73, "HSE06, relaxed": 2.07}, "barrier's_range_across_methods": {"eV": 0.57, "percent_of_their_mean": 28}, "zero-point_change_eV": 0.12, "rates": {"100 °C": {"prefactor_THz": 0.75, "log10_of_the_rate_per_second": {"r²SCAN": -19.3, "HSE06": -15.8, "DD-PBE0": -16.0, "HISS": -11.6, "HSE06, relaxed": -16.0}, "range_in_decades": 7.7}, "250 °C": {"prefactor_THz": 1.5, "log10_of_the_rate_per_second": {"r²SCAN": -10.1, "HSE06": -7.6, "DD-PBE0": -7.7, "HISS": -4.5, "HSE06, relaxed": -7.7}, "range_in_decades": 5.5}, "400 °C": {"prefactor_THz": 2.0, "log10_of_the_rate_per_second": {"r²SCAN": -5.0, "HSE06": -3.0, "DD-PBE0": -3.1, "HISS": -0.7, "HSE06, relaxed": -3.2}, "range_in_decades": 4.3}}}], "barriers_of_the_other_hops_that_were_found,_in_r²SCAN_at_the_lower_cutoff_eV": [2.51, 2.87]}], "note_on_the_runs": "A run of rough relaxations has up to four, with the time of all and the steps of the longest.", "run_times": ["rough r²SCAN relaxations of a search, in our DFT code, 6 runs (163 atoms): 181 to 898 s each on 4 vCPUs (AMD EPYC, Intel Xeon).", "rough r²SCAN bands, with their saddles and descents, in our DFT code, 35 runs (163 atoms): 178 to 3,675 s each on 4 vCPUs (AMD EPYC, Intel Xeon).", "r²SCAN saddle search and single point, in our DFT code, 2 runs (163 atoms): 195 to 200 s each on 8 vCPUs (AMD EPYC).", "single points in HSE06, DD-PBE0, HISS, with the search for lower states, in our DFT code, 4 runs (163 atoms): 38 to 45 s each on one H100.", "HSE06 saddle search and single point, in our DFT code, 2 runs (163 atoms): 39 to 43 s each on one H100.", "r²SCAN relaxation and single point, in our DFT code, 2 runs (163 atoms): 236 s each on 8 vCPUs (AMD EPYC).", "HSE06 relaxation and single point, in our DFT code, 2 runs (163 atoms): 20 to 31 s each on one H100.", "the whole cell's rough r²SCAN force constants, by finite differences, in our DFT code, 4 runs (163 atoms): 165 to 206 s each on one H100.", "single points in r²SCAN, HSE06, DD-PBE0, HISS, with the search for lower states, in our DFT code, 2 runs (163 atoms): 45 to 64 s each on one H100."]}